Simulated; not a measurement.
{"series": "Ordered monolayers: R–SH → RS* + ½ H₂; bare RuAl(110); 3.99 molecules per nm²", "what_changes": "the tail", "about": "These values are gathered from the members' own records, and the series may have further members that aren't given here. A pair of members is compared in the methods that have both. The methods disagree on it if two put it in opposite orders, each by more than any stated margin, and it's otherwise too close to tell if one is within that margin. Signs are counted likewise. A percentage is null where the mean size is within the margin. Agreement between methods doesn't show that they're right.", "quantities": [{"quantity": "the energy of the equation, per molecule, in eV", "methods_and_checks": ["Plane-wave PAW DFT in VASP 6.6.1, at 0 K with no vibrations. rev-vdW-DF2 relaxed the structures, and r²SCAN+rVV10, optB88-vdW and BEEF-vdW are single points on those. These calculations missed our marks against measured monolayers, as their changes of work function are off by 69 to 87%, mostly too negative, and their energies are unchecked. A second, harder search of 55 random layers found a packing over 0.1 eV lower for 3 of them, by up to 0.3 eV (16%). It moved their changes of work function, which depend strongly on the packing, by about 0.14 eV (12%) on average, and by up to 1.6 eV."], "members": [{"member": "R = ethyl", "rev-vdW-DF2": -2.26, "r²SCAN+rVV10": -2.39, "optB88-vdW": -2.23, "BEEF-vdW": -1.86}, {"member": "R = butyl", "rev-vdW-DF2": -2.46, "r²SCAN+rVV10": -2.58, "optB88-vdW": -2.48, "BEEF-vdW": -2.03}, {"member": "R = pentafluorophenyl", "note": "Another packing fell 0.27 eV a molecule lower in rev-vdW-DF2, as its C–F bond parted, so this layer may not last.", "rev-vdW-DF2": -2.17, "r²SCAN+rVV10": -2.44, "optB88-vdW": -2.3, "BEEF-vdW": -1.78}, {"member": "R = phenyl", "note": "A ring has leant over, and binds the metal through its own carbons, so its values are unlike an upright layer's, which in BEEF-vdW is often the lower.", "rev-vdW-DF2": -2.5, "r²SCAN+rVV10": -2.74, "optB88-vdW": -2.33, "BEEF-vdW": -1.64}, {"member": "R = benzyl", "rev-vdW-DF2": -2.55, "r²SCAN+rVV10": -2.7, "optB88-vdW": -2.62, "BEEF-vdW": -2.08}, {"member": "R = octyl", "rev-vdW-DF2": -2.78, "r²SCAN+rVV10": -2.89, "optB88-vdW": -2.94, "BEEF-vdW": -2.29}, {"member": "R = 11-aminoundecyl", "rev-vdW-DF2": -3.15, "r²SCAN+rVV10": -3.29, "optB88-vdW": -3.44, "BEEF-vdW": -2.55}, {"member": "R = 11-hydroxyundecyl", "rev-vdW-DF2": -3.14, "r²SCAN+rVV10": -3.27, "optB88-vdW": -3.43, "BEEF-vdW": -2.57}, {"member": "R = undec-10-enyl", "rev-vdW-DF2": -3.01, "r²SCAN+rVV10": -3.13, "optB88-vdW": -3.26, "BEEF-vdW": -2.48}, {"member": "R = undecyl", "rev-vdW-DF2": -3.03, "r²SCAN+rVV10": -3.14, "optB88-vdW": -3.3, "BEEF-vdW": -2.47}, {"member": "R = 12,12,12-trifluorododecyl", "rev-vdW-DF2": -3.2, "r²SCAN+rVV10": -3.35, "optB88-vdW": -3.53, "BEEF-vdW": -2.67}, {"member": "R = biphenyl-4-yl", "rev-vdW-DF2": -2.73, "r²SCAN+rVV10": -2.9, "optB88-vdW": -2.9, "BEEF-vdW": -2.12}, {"member": "R = dodecyl", "rev-vdW-DF2": -3.14, "r²SCAN+rVV10": -3.27, "optB88-vdW": -3.45, "BEEF-vdW": -2.59}, {"member": "R = octadecyl", "rev-vdW-DF2": -3.65, "r²SCAN+rVV10": -3.77, "optB88-vdW": -4.16, "BEEF-vdW": -2.94}], "agreement": {"margin": 0.1, "all methods": {"on_each_member's_sign": {"agree": 14, "disagree": 0}, "on_each_pair's_order": {"agree": 71, "disagree": 3, "too_close_to_tell": 17}}, "r²SCAN+rVV10 against rev-vdW-DF2": {"on_each_member's_sign": {"agree": 14, "disagree": 0}, "on_each_pair's_order": {"agree": 79, "disagree": 0, "too_close_to_tell": 12}, "mean_difference": -0.149, "mean_absolute_difference_as_percent_of_the_mean_size": 5.3, "mean_absolute_difference_in_changes_between_members_as_percent_of_their_mean_size": 9.8}, "optB88-vdW against rev-vdW-DF2": {"on_each_member's_sign": {"agree": 14, "disagree": 0}, "on_each_pair's_order": {"agree": 77, "disagree": 0, "too_close_to_tell": 14}, "mean_difference": -0.186, "mean_absolute_difference_as_percent_of_the_mean_size": 7.5, "mean_absolute_difference_in_changes_between_members_as_percent_of_their_mean_size": 40.9}, "BEEF-vdW against rev-vdW-DF2": {"on_each_member's_sign": {"agree": 14, "disagree": 0}, "on_each_pair's_order": {"agree": 71, "disagree": 2, "too_close_to_tell": 18}, "mean_difference": 0.55, "mean_absolute_difference_as_percent_of_the_mean_size": 19.4, "mean_absolute_difference_in_changes_between_members_as_percent_of_their_mean_size": 28.3}}}, {"quantity": "the change of work function, in eV", "methods_and_checks": ["Plane-wave PAW DFT in VASP 6.6.1, at 0 K with no vibrations. rev-vdW-DF2 relaxed the structures, and r²SCAN+rVV10, optB88-vdW and BEEF-vdW are single points on those. These calculations missed our marks against measured monolayers, as their changes of work function are off by 69 to 87%, mostly too negative, and their energies are unchecked. A second, harder search of 55 random layers found a packing over 0.1 eV lower for 3 of them, by up to 0.3 eV (16%). It moved their changes of work function, which depend strongly on the packing, by about 0.14 eV (12%) on average, and by up to 1.6 eV."], "members": [{"member": "R = ethyl", "rev-vdW-DF2": -1.26, "r²SCAN+rVV10": -1.28, "optB88-vdW": -1.22, "BEEF-vdW": -1.12}, {"member": "R = butyl", "rev-vdW-DF2": -1.25, "r²SCAN+rVV10": -1.25, "optB88-vdW": -1.2, "BEEF-vdW": -1.13}, {"member": "R = pentafluorophenyl", "note": "Another packing fell 0.27 eV a molecule lower in rev-vdW-DF2, as its C–F bond parted, so this layer may not last.", "rev-vdW-DF2": 0.33, "r²SCAN+rVV10": 0.26, "optB88-vdW": 0.4, "BEEF-vdW": 0.5}, {"member": "R = phenyl", "note": "A ring has leant over, and binds the metal through its own carbons, so its values are unlike an upright layer's, which in BEEF-vdW is often the lower.", "rev-vdW-DF2": -1.63, "r²SCAN+rVV10": -1.68, "optB88-vdW": -1.59, "BEEF-vdW": -1.51}, {"member": "R = benzyl", "rev-vdW-DF2": -1.1, "r²SCAN+rVV10": -1.11, "optB88-vdW": -1.06, "BEEF-vdW": -0.99}, {"member": "R = octyl", "rev-vdW-DF2": -1.25, "r²SCAN+rVV10": -1.26, "optB88-vdW": -1.2, "BEEF-vdW": -1.11}, {"member": "R = 11-aminoundecyl", "rev-vdW-DF2": -0.44, "r²SCAN+rVV10": -0.46, "optB88-vdW": -0.4, "BEEF-vdW": -0.33}, {"member": "R = 11-hydroxyundecyl", "rev-vdW-DF2": -1.18, "r²SCAN+rVV10": -1.2, "optB88-vdW": -1.14, "BEEF-vdW": -1.05}, {"member": "R = undec-10-enyl", "rev-vdW-DF2": -0.95, "r²SCAN+rVV10": -0.96, "optB88-vdW": -0.91, "BEEF-vdW": -0.84}, {"member": "R = undecyl", "rev-vdW-DF2": -1.19, "r²SCAN+rVV10": -1.21, "optB88-vdW": -1.15, "BEEF-vdW": -1.07}, {"member": "R = 12,12,12-trifluorododecyl", "rev-vdW-DF2": -0.03, "r²SCAN+rVV10": -0.04, "optB88-vdW": 0.01, "BEEF-vdW": 0.1}, {"member": "R = biphenyl-4-yl", "rev-vdW-DF2": -1.24, "r²SCAN+rVV10": -1.28, "optB88-vdW": -1.19, "BEEF-vdW": -1.12}, {"member": "R = dodecyl", "rev-vdW-DF2": -1.25, "r²SCAN+rVV10": -1.26, "optB88-vdW": -1.21, "BEEF-vdW": -1.12}, {"member": "R = octadecyl", "rev-vdW-DF2": -1.24, "r²SCAN+rVV10": -1.25, "optB88-vdW": -1.2, "BEEF-vdW": -1.12}], "agreement": {"margin": 0.3, "all methods": {"on_each_member's_sign": {"agree": 12, "disagree": 0, "too_close_to_tell": 2}, "on_each_pair's_order": {"agree": 45, "disagree": 0, "too_close_to_tell": 46}}, "r²SCAN+rVV10 against rev-vdW-DF2": {"on_each_member's_sign": {"agree": 12, "disagree": 0, "too_close_to_tell": 2}, "on_each_pair's_order": {"agree": 46, "disagree": 0, "too_close_to_tell": 45}, "mean_difference": -0.0214, "mean_absolute_difference_as_percent_of_the_mean_size": 2.1, "mean_absolute_difference_in_changes_between_members_as_percent_of_their_mean_size": 3.6}, "optB88-vdW against rev-vdW-DF2": {"on_each_member's_sign": {"agree": 13, "disagree": 0, "too_close_to_tell": 1}, "on_each_pair's_order": {"agree": 47, "disagree": 0, "too_close_to_tell": 44}, "mean_difference": 0.0443, "mean_absolute_difference_as_percent_of_the_mean_size": 4.3, "mean_absolute_difference_in_changes_between_members_as_percent_of_their_mean_size": 1.3}, "BEEF-vdW against rev-vdW-DF2": {"on_each_member's_sign": {"agree": 13, "disagree": 0, "too_close_to_tell": 1}, "on_each_pair's_order": {"agree": 46, "disagree": 0, "too_close_to_tell": 45}, "mean_difference": 0.126, "mean_absolute_difference_as_percent_of_the_mean_size": 12.3, "mean_absolute_difference_in_changes_between_members_as_percent_of_their_mean_size": 3.1}}}]}